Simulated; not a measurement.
{"series": "Adsorption of Cl2 on fluorinated crystalline oxides", "what_changes": "the oxide", "about": "These values are gathered from the members' own records, and the series may have further members that aren't given here. A pair of members is compared in the methods that have both. The methods disagree on it if two put it in opposite orders, each by more than any stated margin, and it's otherwise too close to tell if one is within that margin. Signs are counted likewise. A percentage is null where the mean size is within the margin. Agreement between methods doesn't show that they're right.", "quantities": [{"quantity": "adsorption energy, in eV", "methods_and_checks": ["Plane-wave PAW DFT, with one adsorbate in a periodic slab's cell. A learned potential proposed the poses, r²SCAN+rVV10 relaxed the best, and the other functionals took its lowest structure, which they relaxed again on metals and left as it was elsewhere, so another form may be lower in them. Each value is for the lowest structure found in which the adsorbate stays whole, counted from the clean slab and the free adsorbate, and is negative for binding. A member that reacted in every start, or in effect in its lowest structure, is missing. Reactions weren't searched for and no barrier was calculated, so a member with no remark on a lower product may be only metastable too. Members can also differ in their cell, as each one's coverage shows, and unlike surfaces in their slab's thickness and in how fully they're ended."], "members": [{"member": "fluorinated α-Al₂O₃(0001), with 15.3 bridging F per nm²", "note": "0.7 per nm²; no bond to the surface; its class is unchecked against measurements", "r²SCAN+rVV10": -0.18, "rev-vdW-DF2": -0.16, "RPBE-D3": -0.18, "HSE06-D3": -0.23, "ωB97M-V": -0.19}, {"member": "α-cristobalite SiO₂(101) with 4.9 F per nm²", "note": "0.6 per nm²; no bond to the surface; its class is unchecked against measurements", "r²SCAN+rVV10": -0.28, "rev-vdW-DF2": -0.22, "RPBE-D3": -0.22, "HSE06-D3": -0.26, "ωB97M-V": -0.27}, {"member": "fluorinated anatase TiO₂(101), with 5.2 terminal F and 5.2 bridging F per nm²", "note": "0.9 per nm²; no bond to the surface; its class is unchecked against measurements", "r²SCAN+rVV10": -0.26, "rev-vdW-DF2": -0.19, "RPBE-D3": -0.2, "HSE06-D3": -0.29, "ωB97M-V": -0.25}, {"member": "fluorinated wurtzite ZnO(10-10), with 11.9 F per nm²", "note": "0.7 per nm²; Cl partly bonded to the surface's Zn at 2.83 Å; counted from a metastable form of the clean slab; its class is unchecked against measurements", "r²SCAN+rVV10": -0.45, "rev-vdW-DF2": -0.27, "RPBE-D3": -0.15, "HSE06-D3": -0.31, "ωB97M-V": -0.35}, {"member": "fluorinated β-Ga₂O₃(010), with 2.9 terminal F and 8.7 bridging F per nm²", "note": "0.7 per nm²; Cl bonded to the surface's Ga at 2.58 Å; counted from a metastable form of the clean slab; its class is unchecked against measurements", "r²SCAN+rVV10": -0.67, "rev-vdW-DF2": -0.53, "RPBE-D3": -0.36, "HSE06-D3": -0.53, "ωB97M-V": -0.54}, {"member": "fluorinated bixbyite Y₂O₃(111), with 3.1 bridging F per nm²", "note": "0.5 per nm²; Cl bonded to the surface's Y at 2.73 Å, with 1 Cl–Cl bond much stretched; the search also met a lower product of a reaction, at -2.19 eV in r²SCAN+rVV10; its class is unchecked against measurements; its own record has a doubt", "r²SCAN+rVV10": -0.99, "rev-vdW-DF2": -0.84, "RPBE-D3": -0.5, "HSE06-D3": -0.71, "ωB97M-V": -0.38}, {"member": "fluorinated monoclinic ZrO₂(-111), with 18.0 F per nm²", "note": "0.8 per nm²; Cl partly bonded to the surface's Zr at 3.34 Å; counted from a metastable form of the clean slab; its class is unchecked against measurements", "r²SCAN+rVV10": -0.38, "rev-vdW-DF2": -0.28, "RPBE-D3": -0.16, "HSE06-D3": -0.38, "ωB97M-V": -0.37}, {"member": "fluorinated bixbyite In₂O₃(111), with 3.4 bridging F per nm²", "note": "0.6 per nm²; Cl bonded to the surface's In at 2.81 Å; its class is unchecked against measurements", "r²SCAN+rVV10": -0.67, "rev-vdW-DF2": -0.54, "RPBE-D3": -0.45, "HSE06-D3": -0.6, "ωB97M-V": -0.55}, {"member": "fluorinated rutile SnO₂(110), with 4.7 terminal F and 4.7 bridging F per nm²", "note": "0.8 per nm²; no bond to the surface; its class is unchecked against measurements; its own record has a doubt", "r²SCAN+rVV10": -0.35, "rev-vdW-DF2": -0.27, "RPBE-D3": -0.24, "HSE06-D3": -0.34}, {"member": "fluorinated monoclinic HfO₂(-111), with 18.3 F per nm²", "note": "0.8 per nm²; Cl partly bonded to the surface's Hf at 3.35 Å; counted from a metastable form of the clean slab; its class is unchecked against measurements", "r²SCAN+rVV10": -0.38, "rev-vdW-DF2": -0.27, "RPBE-D3": -0.16, "HSE06-D3": -0.37, "ωB97M-V": -0.37}], "agreement": {"margin": 0.05, "all methods": {"on_each_member's_sign": {"agree": 10, "disagree": 0}, "on_each_pair's_order": {"agree": 19, "disagree": 8, "too_close_to_tell": 18}}, "rev-vdW-DF2 against r²SCAN+rVV10": {"on_each_member's_sign": {"agree": 10, "disagree": 0}, "on_each_pair's_order": {"agree": 33, "disagree": 0, "too_close_to_tell": 12}, "mean_difference": 0.104, "mean_absolute_difference_as_percent_of_the_mean_size": 22.6, "mean_absolute_difference_in_changes_between_members_as_percent_of_their_mean_size": 20.8}, "RPBE-D3 against r²SCAN+rVV10": {"on_each_member's_sign": {"agree": 10, "disagree": 0}, "on_each_pair's_order": {"agree": 23, "disagree": 4, "too_close_to_tell": 18}, "mean_difference": 0.199, "mean_absolute_difference_as_percent_of_the_mean_size": 43.2, "mean_absolute_difference_in_changes_between_members_as_percent_of_their_mean_size": 62.0}, "HSE06-D3 against r²SCAN+rVV10": {"on_each_member's_sign": {"agree": 10, "disagree": 0}, "on_each_pair's_order": {"agree": 33, "disagree": 2, "too_close_to_tell": 10}, "mean_difference": 0.059, "mean_absolute_difference_as_percent_of_the_mean_size": 16.3, "mean_absolute_difference_in_changes_between_members_as_percent_of_their_mean_size": 40.7}, "ωB97M-V against r²SCAN+rVV10": {"on_each_member's_sign": {"agree": 9, "disagree": 0}, "on_each_pair's_order": {"agree": 26, "disagree": 2, "too_close_to_tell": 8}, "mean_difference": 0.11, "mean_absolute_difference_as_percent_of_the_mean_size": 23.7, "mean_absolute_difference_in_changes_between_members_as_percent_of_their_mean_size": 59.2}}}]}